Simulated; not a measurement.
{"series": "Wet etching by water, helped by H₂PO₄⁻, with 3 further water molecules: Si–OSiH₃, with OH or F on the centre", "what_changes": "the number of F groups on the centre", "about": "These values are gathered from the members' own records, and the series may have further members that aren't given here. A pair of members is compared in the methods that have both. The methods disagree on it if two put it in opposite orders, each by more than any stated margin, and it's otherwise too close to tell if one is within that margin. Signs are counted likewise. A percentage is null where the mean size is within the margin. Agreement between methods doesn't show that they're right.", "quantities": [{"quantity": "the free-energy barrier at 25 °C, in kJ/mol, as the largest rise from the separate reactants, their complex or an intermediate", "methods_and_checks": ["Each cluster is a free molecule, whose name gives the bond that breaks after a dash, or as atoms 1 and 2 of its SMILES, and one step's rate isn't a film's etch rate. The functionals' values are def2-TZVPD single points by PySCF 2.15.1, in SMD water unless another continuum is named, on B3LYP-D4's structures, which a learned potential proposed, and with B3LYP-D4's vibrations. Any CCSD(T) is Psi4 1.11's DLPNO, with MP2's correction to the basis limit and ωB97M-V's solvation. The separate reactants are the cluster alone, and the etchant with its waters, each at 1 mol/L but for water, which is pure. Every method's barrier is along the path whose top is the lowest found by ωB97M-V, though it may start from a minimum beside that path, and every method's highest free energy is on that same path, which needn't be the lowest by the other methods. These calculations missed their check against measurements. ωB97M-V's barriers are 13 kJ/mol (17%) off on average for molecules in water, and order 49 of 53 clearly different pairs rightly, but its differences are about as far off as the measured ones are large. Against films' etch rates it's 27 kJ/mol (30%) off for Si, Ge and their compounds, and 44 (54%) too low for metals' oxides. It orders only 24 of 35 clear pairs of films rightly, and wrongly makes nitride faster than silica in dilute HF, and Ge slower than Si in H₂O₂.", "Water's own path also runs in such a bath, so a barrier above water's doesn't mean that this etchant slows the step."], "members": [{"member": "Si(OH)₃–OSiH₃", "note": "Associative.", "ωB97M-V": 57.1, "PBE0-D3(BJ)": 54.5, "r²SCAN-D4": 48.7, "LC-ωPBE-D3(BJ)": 52.9, "ωB97M-V in C-PCM": 52.7}, {"member": "Si(OH)₂F–OSiH₃", "note": "Associative.", "ωB97M-V": 49.1, "PBE0-D3(BJ)": 57.1, "r²SCAN-D4": 53.8, "LC-ωPBE-D3(BJ)": 53.3, "ωB97M-V in C-PCM": 54.9}, {"member": "Si(OH)F₂–OSiH₃", "note": "Associative.", "ωB97M-V": 35.7, "PBE0-D3(BJ)": 35.0, "r²SCAN-D4": 34.3, "LC-ωPBE-D3(BJ)": 38.6, "ωB97M-V in C-PCM": 36.4}, {"member": "SiF₃–OSiH₃", "note": "Associative. Its record lists a doubt.", "ωB97M-V": 47.8, "PBE0-D3(BJ)": 44.6, "r²SCAN-D4": 45.6, "LC-ωPBE-D3(BJ)": 51.6, "ωB97M-V in C-PCM": 48.7}], "agreement": {"margin": 4.0, "all methods": {"on_each_member's_sign": {"agree": 4, "disagree": 0}, "on_each_pair's_order": {"agree": 3, "disagree": 1, "too_close_to_tell": 2}}, "PBE0-D3(BJ) against ωB97M-V": {"on_each_member's_sign": {"agree": 4, "disagree": 0}, "on_each_pair's_order": {"agree": 4, "disagree": 0, "too_close_to_tell": 2}, "mean_difference": 0.375, "mean_absolute_difference_as_percent_of_the_mean_size": 7.6, "mean_absolute_difference_in_changes_between_members_as_percent_of_their_mean_size": 54.2}, "r²SCAN-D4 against ωB97M-V": {"on_each_member's_sign": {"agree": 4, "disagree": 0}, "on_each_pair's_order": {"agree": 3, "disagree": 1, "too_close_to_tell": 2}, "mean_difference": -1.83, "mean_absolute_difference_as_percent_of_the_mean_size": 8.8, "mean_absolute_difference_in_changes_between_members_as_percent_of_their_mean_size": 61.2}, "LC-ωPBE-D3(BJ) against ωB97M-V": {"on_each_member's_sign": {"agree": 4, "disagree": 0}, "on_each_pair's_order": {"agree": 3, "disagree": 0, "too_close_to_tell": 3}, "mean_difference": 1.67, "mean_absolute_difference_as_percent_of_the_mean_size": 8.0, "mean_absolute_difference_in_changes_between_members_as_percent_of_their_mean_size": 39.8}, "ωB97M-V in C-PCM against ωB97M-V": {"on_each_member's_sign": {"agree": 4, "disagree": 0}, "on_each_pair's_order": {"agree": 3, "disagree": 0, "too_close_to_tell": 3}, "mean_difference": 0.75, "mean_absolute_difference_as_percent_of_the_mean_size": 6.2, "mean_absolute_difference_in_changes_between_members_as_percent_of_their_mean_size": 47.0}}}, {"quantity": "the path's highest free energy above the separate reactants at 25 °C, in kJ/mol", "methods_and_checks": ["Each cluster is a free molecule, whose name gives the bond that breaks after a dash, or as atoms 1 and 2 of its SMILES, and one step's rate isn't a film's etch rate. The functionals' values are def2-TZVPD single points by PySCF 2.15.1, in SMD water unless another continuum is named, on B3LYP-D4's structures, which a learned potential proposed, and with B3LYP-D4's vibrations. Any CCSD(T) is Psi4 1.11's DLPNO, with MP2's correction to the basis limit and ωB97M-V's solvation. The separate reactants are the cluster alone, and the etchant with its waters, each at 1 mol/L but for water, which is pure. Every method's barrier is along the path whose top is the lowest found by ωB97M-V, though it may start from a minimum beside that path, and every method's highest free energy is on that same path, which needn't be the lowest by the other methods. These calculations missed their check against measurements. ωB97M-V's barriers are 13 kJ/mol (17%) off on average for molecules in water, and order 49 of 53 clearly different pairs rightly, but its differences are about as far off as the measured ones are large. Against films' etch rates it's 27 kJ/mol (30%) off for Si, Ge and their compounds, and 44 (54%) too low for metals' oxides. It orders only 24 of 35 clear pairs of films rightly, and wrongly makes nitride faster than silica in dilute HF, and Ge slower than Si in H₂O₂.", "Water's own path also runs in such a bath, so a barrier above water's doesn't mean that this etchant slows the step."], "members": [{"member": "Si(OH)₃–OSiH₃", "ωB97M-V": 57.1, "PBE0-D3(BJ)": 54.5, "r²SCAN-D4": 48.7, "LC-ωPBE-D3(BJ)": 52.9, "ωB97M-V in C-PCM": 52.7}, {"member": "Si(OH)₂F–OSiH₃", "ωB97M-V": 47.0, "PBE0-D3(BJ)": 47.1, "r²SCAN-D4": 42.7, "LC-ωPBE-D3(BJ)": 48.7, "ωB97M-V in C-PCM": 47.1}, {"member": "Si(OH)F₂–OSiH₃", "ωB97M-V": 35.7, "PBE0-D3(BJ)": 35.0, "r²SCAN-D4": 31.2, "LC-ωPBE-D3(BJ)": 36.5, "ωB97M-V in C-PCM": 33.4}, {"member": "SiF₃–OSiH₃", "ωB97M-V": 32.8, "PBE0-D3(BJ)": 32.4, "r²SCAN-D4": 28.9, "LC-ωPBE-D3(BJ)": 34.2, "ωB97M-V in C-PCM": 34.9}], "agreement": {"margin": 4.0, "all methods": {"on_each_member's_sign": {"agree": 4, "disagree": 0}, "on_each_pair's_order": {"agree": 5, "disagree": 0, "too_close_to_tell": 1}}, "PBE0-D3(BJ) against ωB97M-V": {"on_each_member's_sign": {"agree": 4, "disagree": 0}, "on_each_pair's_order": {"agree": 5, "disagree": 0, "too_close_to_tell": 1}, "mean_difference": -0.9, "mean_absolute_difference_as_percent_of_the_mean_size": 2.2, "mean_absolute_difference_in_changes_between_members_as_percent_of_their_mean_size": 10.0}, "r²SCAN-D4 against ωB97M-V": {"on_each_member's_sign": {"agree": 4, "disagree": 0}, "on_each_pair's_order": {"agree": 5, "disagree": 0, "too_close_to_tell": 1}, "mean_difference": -5.27, "mean_absolute_difference_as_percent_of_the_mean_size": 12.2, "mean_absolute_difference_in_changes_between_members_as_percent_of_their_mean_size": 16.3}, "LC-ωPBE-D3(BJ) against ωB97M-V": {"on_each_member's_sign": {"agree": 4, "disagree": 0}, "on_each_pair's_order": {"agree": 5, "disagree": 0, "too_close_to_tell": 1}, "mean_difference": -0.075, "mean_absolute_difference_as_percent_of_the_mean_size": 4.7, "mean_absolute_difference_in_changes_between_members_as_percent_of_their_mean_size": 21.7}, "ωB97M-V in C-PCM against ωB97M-V": {"on_each_member's_sign": {"agree": 4, "disagree": 0}, "on_each_pair's_order": {"agree": 5, "disagree": 0, "too_close_to_tell": 1}, "mean_difference": -1.12, "mean_absolute_difference_as_percent_of_the_mean_size": 5.2, "mean_absolute_difference_in_changes_between_members_as_percent_of_their_mean_size": 26.0}}}]}